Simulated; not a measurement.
{"formula": "Ba4Pd3ThO12", "space_group": "R-3m", "property": "Bader charges", "method": {"name": "r²SCAN, with Bader's analysis of the density", "program": "our DFT code", "known_error": "In our tests on over 100 crystals, our DFT code's and VASP's mean charges of an element differed by 0.01 e in the median, and by about 0.3 e at most, in perchlorates, where our DFT code's match a calculation with all the electrons."}, "notes": ["Sites are numbered by element in the order of the structure's list, and are given only where an element's atoms differ by 0.05 e or more.", "A Bader charge is not an oxidation state: in a salt it's usually smaller, and in an alloy it also counts how the atoms share the space.", "Our own script averages the atoms' charges, and gives any maximum of the density on a bond between two like atoms of a non-metal or metalloid to those atoms.", "The values leave out spin–orbit coupling.", "The remaining notes are on the crystal's structure and ground state.", "In our tests on compounds of Rh, Ir, Pd, Pt or Au with oxygen or a halogen, the gap in r²SCAN was typically 30 to 50% narrower than HSE06's, which may itself be too wide."], "values": {"mean_charges_e": {"Ba": 1.62, "Pd": 1.43, "Th": 2.67, "O": -1.12}, "charges_of_unlike_sites_e": {"Pd1": 1.39, "Pd2": 1.46, "O1": -1.05, "O2": -1.19}, "mean_basin_volumes_Å3": {"Ba": 23.7, "Pd": 10.6, "Th": 16.8, "O": 13.4}}, "structure": {"cell": {"a": 5.87, "c": 30.585}, "sites": [["Ba", "6c", 0, 0, 0.2217], ["Ba", "6c", 0, 0, 0.3705], ["Pd", "3a", 0, 0, 0], ["Pd", "6c", 0, 0, 0.0861], ["Th", "3b", 0, 0, 0.5], ["O", "18h", 0.1525, 0.8475, 0.9579], ["O", "18h", 0.1592, 0.8408, 0.1221]], "relaxed_in": "r²SCAN", "starting_structure": "a guess, made by putting other elements into another crystal's structure, and relaxing or resizing it with learned potentials"}, "ground_state": {"method": "r²SCAN", "program": "our DFT code", "energy_above_hull_meV_per_atom": 4, "magnetic_order": "none"}, "run_times": {"this_property": ["Our DFT code, r²SCAN single point with Bader charges (20 atoms, 196 k-points): 32 s on 4 vCPUs (Intel Xeon)."]}}